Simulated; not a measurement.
{"material": "amorphous Al₅₈La₃₃Si₉ oxide", "family": "silicate, aluminate and oxynitride glasses", "design": {"Al": 58, "Mg": 0, "Sr": 0, "La": 33, "Y": 0, "Sc": 0, "Ta": 0, "Ti": 0, "nitrogen": 0}, "nominal_atomic_percent": {"Al": 22.79, "La": 12.97, "Si": 3.54, "O": 60.71}, "method": "One small cell of this glass, which a learned potential quenched from the melt. r²SCAN in the DFT code relaxed the atoms without spin, in a cell whose volume the potential had set, and HSE06 was run on the result. A gap lies between a cell's highest filled and lowest empty levels at Γ, so tail and defect states count. The formation energy is from the elements' crystals and O₂ and N₂ molecules, with no correction. The quench is many orders of magnitude faster than any real melt's, and the glass has no hydrogen or pores, so a deposited film may be denser or lighter. This composition may crystallise or unmix when it is really melted.", "check_against_measurements": "None of these values has been checked against measurements.", "atoms_in_the_cell": {"Al": 18, "La": 10, "O": 48, "Si": 3}, "shows_crystalline_order": false, "formation_energy_ev_per_atom": -3.308, "r2scan_gap_ev": 4.205, "hse06_gap_ev": 5.306, "relaxation": {"converged": true, "steps": 5, "energy_change_ev": -0.082, "largest_force_left_ev_per_angstrom": 0.048}, "structure_from_the_learned_potential": {"cubic_cell_side_angstrom": 10.284, "positions_angstrom": {"Al": [[10.171, 3.75, 8.554], [2.646, 1.456, 8.353], [3.462, 0.657, 1.209], [0.134, 6.425, 6.564], [0.921, 1.993, 5.968], [8.361, 9.052, 0.267], [0.549, 6.019, 3.474], [2.885, 2.75, 3.423], [6.353, 1.127, 0.0], [1.243, 8.195, 1.184], [2.27, 6.389, 9.606], [5.512, 2.245, 7.112], [5.48, 5.026, 3.821], [8.681, 0.908, 8.313], [4.874, 7.817, 4.848], [3.606, 8.415, 7.703], [7.066, 10.126, 5.726], [0.891, 9.63, 7.468]], "La": [[0.311, 1.02, 0.87], [8.102, 7.708, 3.325], [2.917, 4.801, 6.276], [6.68, 6.904, 7.856], [6.009, 1.69, 3.218], [4.954, 3.838, 9.607], [5.102, 7.765, 1.106], [8.113, 4.06, 5.95], [2.189, 9.386, 4.082], [8.117, 4.381, 1.874]], "O": [[7.215, 8.81, 1.552], [6.478, 8.513, 5.228], [0.884, 7.666, 2.89], [8.391, 7.755, 9.326], [9.623, 2.235, 5.123], [0.344, 3.396, 0.007], [9.127, 5.602, 3.716], [3.805, 2.511, 7.487], [8.877, 2.649, 7.975], [7.989, 0.448, 9.993], [9.965, 9.076, 0.923], [1.134, 0.268, 5.967], [2.906, 1.607, 10.088], [5.807, 5.822, 9.821], [3.65, 1.188, 2.991], [4.92, 6.049, 5.17], [1.195, 5.979, 5.118], [10.267, 0.221, 8.7], [8.74, 2.113, 2.551], [8.015, 0.242, 4.228], [2.599, 4.721, 10.236], [0.672, 4.977, 7.489], [2.602, 9.899, 8.106], [5.995, 1.722, 8.709], [4.274, 8.326, 3.289], [6.796, 3.802, 3.971], [7.958, 10.144, 7.164], [3.028, 6.694, 8.066], [0.294, 0.472, 3.313], [5.171, 8.405, 8.483], [2.152, 9.793, 1.486], [8.641, 6.25, 6.453], [1.245, 2.44, 7.683], [8.775, 6.488, 1.22], [0.604, 6.882, 10.007], [3.674, 8.483, 5.941], [4.187, 3.891, 3.495], [2.061, 2.883, 4.956], [8.96, 5.095, 9.266], [5.14, 0.209, 0.903], [5.964, 1.265, 5.709], [6.041, 3.959, 7.115], [0.604, 8.008, 7.027], [2.812, 7.477, 0.572], [1.966, 2.804, 1.925], [6.324, 2.665, 0.971], [6.285, 6.128, 2.697], [0.923, 5.072, 2.058]], "Si": [[1.501, 4.044, 0.983], [9.281, 1.25, 3.834], [9.286, 6.507, 9.969]]}}, "structure_relaxed_by_dft": {"cubic_cell_side_angstrom": 10.284, "positions_angstrom": {"Al": [[10.171, 3.755, 8.563], [2.642, 1.455, 8.348], [3.47, 0.646, 1.194], [0.122, 6.422, 6.571], [0.924, 1.963, 5.964], [8.368, 9.055, 0.25], [0.533, 6.006, 3.467], [2.882, 2.747, 3.407], [6.338, 1.126, 10.268], [1.233, 8.187, 1.193], [2.252, 6.391, 9.596], [5.507, 2.251, 7.113], [5.474, 5.04, 3.83], [8.701, 0.912, 8.318], [4.885, 7.834, 4.863], [3.612, 8.42, 7.716], [7.079, 10.135, 5.748], [0.887, 9.618, 7.479]], "La": [[0.328, 1.029, 0.887], [8.127, 7.739, 3.31], [2.889, 4.754, 6.305], [6.672, 6.926, 7.831], [6.029, 1.675, 3.207], [4.962, 3.864, 9.605], [5.106, 7.745, 1.052], [8.115, 4.053, 5.947], [2.21, 9.36, 4.093], [8.097, 4.412, 1.874]], "O": [[7.215, 8.786, 1.527], [6.49, 8.517, 5.266], [0.856, 7.666, 2.905], [8.397, 7.759, 9.309], [9.623, 2.224, 5.134], [0.345, 3.393, 0.009], [9.105, 5.601, 3.709], [3.8, 2.517, 7.479], [8.877, 2.653, 7.985], [7.986, 0.455, 9.996], [9.96, 9.084, 0.939], [1.144, 0.244, 5.972], [2.918, 1.592, 10.078], [5.816, 5.848, 9.819], [3.664, 1.2, 2.967], [4.943, 6.065, 5.186], [1.181, 5.955, 5.115], [0.004, 0.233, 8.718], [8.722, 2.106, 2.566], [8.028, 0.24, 4.242], [2.593, 4.729, 10.23], [0.682, 4.986, 7.507], [2.592, 9.888, 8.115], [5.979, 1.723, 8.705], [4.293, 8.338, 3.296], [6.773, 3.795, 3.969], [8.001, 10.151, 7.16], [3.052, 6.677, 8.068], [0.308, 0.484, 3.321], [5.166, 8.416, 8.527], [2.147, 9.795, 1.487], [8.643, 6.215, 6.43], [1.251, 2.452, 7.664], [8.78, 6.498, 1.216], [0.584, 6.882, 9.984], [3.675, 8.487, 5.952], [4.162, 3.917, 3.507], [2.064, 2.851, 4.946], [8.951, 5.098, 9.254], [5.148, 0.198, 0.903], [5.978, 1.275, 5.713], [6.032, 3.972, 7.126], [0.589, 8.004, 7.024], [2.794, 7.469, 0.576], [1.965, 2.807, 1.91], [6.31, 2.667, 0.966], [6.277, 6.121, 2.677], [0.927, 5.075, 2.052]], "Si": [[1.5, 4.049, 0.975], [9.287, 1.252, 3.841], [9.27, 6.505, 9.964]]}}, "run_times": ["a learned potential's quench at 7 K/ps in LAMMPS, 4 melts to a run, 4 runs (397 to 402 atoms): 3,218 to 4,035 s each on 4 vCPUs (AMD EPYC).", "a learned potential's quench of 6 small cells in LAMMPS (79 atoms): 164 s on 4 vCPUs (AMD EPYC).", "r²SCAN relaxation, 6 runs (79 to 81 atoms): 38 to 178 s each on 16 vCPUs (Intel Xeon).", "r²SCAN single point, 6 runs (79 to 81 atoms): 9 to 16 s each on 16 vCPUs (Intel Xeon).", "HSE06 single point, 6 runs (79 to 81 atoms): 18 to 21 s each on 16 vCPUs (Intel Xeon)."]}